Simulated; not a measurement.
{"reaction": "Si(CH3)(N(CH3)2)(NH2)2 + NH3 → Si(N(CH3)2)(NH2)3 + CH4", "what": "Protolysis in the gas: the NH2 of NH3 takes the place of CH3 on Si, and that leaves with its H.", "about": "One reaction of two uncharged molecules in the gas. The first is a precursor for atomic layer or chemical vapour deposition, a fragment of one or the product of its earlier exchanges, and the other a co-reactant, etchant, by-product or radical that it may meet. Such reactions run where doses overlap, and are only analogues of those on a surface. The reaction was listed by rule, so the same pair may react faster in another way, and its molecules may never have been made. Each is taken as a monomer, though some, such as BH3 and many of Al's, dimerise. Formulas show which atoms are joined, and no multiple bonds.", "method": {"program": "PySCF 2.15.1, in Gaussian basis sets with density fitting. Elements beyond Kr have scalar-relativistic core potentials, and lighter ones no relativity.", "search": "The learned potential OrbMol-v2 searched each molecule's shapes, conformers and spins. It sought the path from random guesses with the bonds half made, and by drawing the free molecules together, and followed each saddle down on both sides. Isomers of one complex are taken to interconvert freely.", "structures": "The lowest few forms of each molecule and the lowest path's saddles were relaxed in ωB97X-D3(BJ), in def2-TZVP with def2-SVP on C and H. So were that path's intermediates, and the reactants' complex and the deepest one where the potential binds them by over 34 kJ/mol, in one whole spin. That functional also gave the harmonic vibrations (by finite differences), the dipoles, the Mayer bond orders and the Hirshfeld charges, whose free atoms are spherical, spin-restricted Hartree–Fock ones.", "energies": "Single points on those structures in def2-TZVPD, with no counterpoise correction. ωB97M-V is the main method, and each molecule has the spin that is lowest in it. Open shells are unrestricted, and so is a singlet saddle, pair's complex or molecule with a partly filled d shell, where ωB97X-D3(BJ) finds that lower. Those states were tested for stability only in that functional, from which the others start. The d⁰ molecules of Cr, Ru and Os were tested too, unless a doubt says otherwise, but are taken as open shells only where all four functionals prefer that by 8 kJ/mol or more, since exact exchange favours it. Other singlet molecules are restricted and untested. r²SCAN has no exact exchange, and usually puts barriers too low. Spin–orbit coupling is left out, but for the levels of free O, OH and halogen atoms, which are from separate first-order PBE0 runs in our DFT code.", "CCSD(T)": "On restricted Hartree–Fock orbitals with a frozen core, in def2-TZVPP, plus MP2's change on going to def2-QZVPP. It isn't extrapolated to a complete basis. Transition metals' outer s and p shells, and the d shells of Ga to Br and In to I, are correlated in these valence bases with no counterpoise correction, which overbinds their saddles and complexes (by up to 26 kJ/mol, or 39%, in a few tests in MP2).", "thermal_terms": "Ideal gases at 1 bar, of rigid rotors with unscaled harmonic vibrations, each in one conformer. The entropy of modes under about 100 cm⁻¹ is damped by Grimme's formula. All the methods share these terms.", "rates": "Transition-state theory from the free reactants over each saddle, with Eckart's tunnelling. That is in series with their meeting, as hard spheres 5 Å across, and with the products' parting, by detailed balance with such a meeting (or for a single product, with its falling apart at kT/h). They're forward rates, in the limit of high pressure, with any complex in a steady state. An error of 10 kJ/mol changes one eightfold at 300 °C. The shared entropies' error can be tenfold too, and isn't in the spread."}, "known_errors": ["Against measurements on small molecules, ωB97M-V missed three of our five marks. Its reaction enthalpies are off by 7 kJ/mol on average (8%) in 27 cases with no transition metal, which passed, and by 20 (24%) in 14 with one, which missed. Its 16 rates of abstraction are off threefold on average, which passed. Its 12 other rates are off twentyfold, and their changes between like cases by 106%, which missed. The worst are its only two of transition metals: Ti(NMe2)4 with NH3 is ten million times too slow, for no known reason, and Fe(CO)4 with H2, which changes spin, 20,000 times too fast. Its 20 activation energies are off by 7 kJ/mol (42%), which missed. In that order CCSD(T), which lacks that Ti case, is off by 6%, 16%, elevenfold, eightfold and 21%. Four more cases have no calculated rate. Nearly all the rates are of silanes and germanes, and none is of Mo, W, Ru, Rh or Ir, nor of an exchange between centres, a silylation, an addition to an oxo or a transfer of O.", "In 47 random cases with a rate, most of them small, a separate search from other random starts gave one over ten times higher in 1 (2%), by 300,000 times, and over ten times lower in 2.", "DFT refines only the potential's lowest saddle for a stage, unless that fails. "], "molecules": {"Si(CH3)(N(CH3)2)(NH2)2": {"spin": "singlet", "reacting_bonds": ["Si–C 1.87 Å, order 1.13"], "charges_e": ["Si +0.45"], "dipole_D": 0.31, "symmetry_number": 1}, "NH3": {"spin": "singlet", "reacting_bonds": ["H–N 1.01 Å, order 1.00"], "dipole_D": 1.7, "symmetry_number": 3}, "Si(N(CH3)2)(NH2)3": {"spin": "singlet", "reacting_bonds": ["Si–N 1.72 Å, order 1.22"], "charges_e": ["Si +0.47"], "dipole_D": 0.53, "symmetry_number": 1}, "CH4": {"spin": "singlet", "reacting_bonds": ["H–C 1.10 Å, order 1.00"], "dipole_D": 0.0, "symmetry_number": 12}}, "reaction_enthalpy_at_298_K_kJ_mol": {"ωB97M-V": -70.2, "PW6B95-D3(BJ)": -71.8, "PBE0-D3(BJ)": -66.7, "r²SCAN-D4": -71.7, "CCSD(T)": -71.0, "range": "5.1 kJ/mol, 7% of their mean size", "signs": "agree"}, "of_which_zero_point_kJ_mol": 1.3, "reaction_entropy_at_298_K_J_mol_K": -19.8, "ωB97M-V_reaction_free_energy_at_1_bar_kJ_mol": {"100 °C": -62.9, "200 °C": -60.9, "300 °C": -58.9, "400 °C": -56.9}, "paths": [{"whole_spin": "singlet", "tries": 224, "path": "The lowest found. A lower one may exist.", "stages": [{"saddle_between": "the reactants' complex and the products' complex, by descents on the potential, whose saddle is like this one", "imaginary_mode_cm-1": "1185i", "enthalpy_over_the_free_reactants_at_298_K_kJ_mol": {"ωB97M-V": 180.4, "PW6B95-D3(BJ)": 179.7, "PBE0-D3(BJ)": 171.5, "r²SCAN-D4": 167.1, "CCSD(T)": 186.3, "range": "19.2 kJ/mol, 11% of their mean size", "signs": "agree"}, "of_which_zero_point_kJ_mol": -0.5, "entropy_at_298_K_J_mol_K": -166.4, "parting": ["Si–C 2.39 Å, order 0.53", "H–N 1.17 Å, order 0.56"], "forming": ["Si–N 1.86 Å, order 0.73", "H–C 1.57 Å, order 0.37"], "other_bonds_between_the_two": ["Si–H 1.94 Å, order 0.15"], "charge_on_the_first_reactants_atoms_e": -0.2, "structure_Å": "C 0.00 0.00 0.00; H 0.48 -0.19 -0.98; H 0.77 0.42 0.66; H -0.28 -0.98 0.42; N -1.16 0.87 -0.09; C -2.19 0.23 -0.88; H -3.06 0.89 -1.00; H -1.85 -0.04 -1.91; H -2.54 -0.71 -0.41; Si -0.95 2.62 -0.29; C -0.58 4.98 -0.39; H -1.37 5.05 -1.16; H -0.88 5.68 0.41; H 0.34 5.38 -0.86; N -0.26 2.65 -1.86; H -0.25 1.82 -2.42; H -0.09 3.49 -2.38; N -2.49 3.09 0.30; H -3.13 2.42 0.68; H -2.84 4.03 0.26; N 0.35 2.91 1.01; H 0.09 2.66 1.96; H 1.29 2.61 0.79; H 0.09 3.98 0.61"}]}], "rates": {"°C": [100, 200, 300, 400], "log10_rate_constant_cm3_per_molecule_and_s": {"ωB97M-V": [-39.9, -34.5, -30.9, -28.4], "PW6B95-D3(BJ)": [-39.8, -34.4, -30.9, -28.3], "PBE0-D3(BJ)": [-38.6, -33.5, -30.1, -27.7], "r²SCAN-D4": [-38.0, -33.1, -29.7, -27.4], "CCSD(T)": [-40.7, -35.2, -31.5, -28.9], "range": [2.7, 2.1, 1.8, 1.5]}, "ωB97M-V_log10_chance_per_collision": [-30.6, -25.3, -21.8, -19.3], "ωB97M-V_limited_at_300_°C_by": "a saddle", "ωB97M-V_tunnelling_factor_at_the_highest_saddle": [2.9, 1.8, 1.5, 1.3]}, "run_times": ["search over shapes, conformers and spins, with the learned potential OrbMol-v2, 4 runs (4 to 20 atoms): 9 to 94 s each on 4 vCPUs (AMD EPYC, Intel Xeon).", "ωB97X-D3(BJ) relaxations and vibrations, and single points in four functionals, in PySCF, 2 runs (19 to 20 atoms): 591 to 978 s each on 8 vCPUs (AMD EPYC).", "ωB97X-D3(BJ) relaxations and vibrations, and single points in four functionals, in PySCF, 2 runs (4 to 5 atoms): 15 to 16 s each on 4 vCPUs (AMD EPYC).", "search for a reaction's path, with the learned potential OrbMol-v2, 2 runs (24 atoms): 979 to 1,014 s each on 16 vCPUs (AMD EPYC).", "ωB97X-D3(BJ) saddle search and vibrations, and single points in four functionals, in PySCF (24 atoms): 1,986 s on 8 vCPUs (AMD EPYC).", "CCSD(T) in a triple-zeta basis, and MP2 in that and a quadruple-zeta one, in PySCF, 2 runs (20 to 24 atoms): 1,749 to 6,038 s each on 32 vCPUs (AMD EPYC).", "CCSD(T) in a triple-zeta basis, and MP2 in that and a quadruple-zeta one, in PySCF, 2 runs (4 to 5 atoms): 7 to 8 s each on 4 vCPUs (AMD EPYC).", "CCSD(T) in a triple-zeta basis, and MP2 in that and a quadruple-zeta one, in PySCF (19 atoms): 3,287 s on 16 vCPUs (AMD EPYC)."]}